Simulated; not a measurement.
{"series": "Wet etching by HF₂⁻, with 3 further water molecules: M(OH)₂–OM(OH)₂", "what_changes": "the element M", "about": "These values are gathered from the members' own records, and the series may have further members that aren't given here. A pair of members is compared in the methods that have both. The methods disagree on it if two put it in opposite orders, each by more than any stated margin, and it's otherwise too close to tell if one is within that margin. Signs are counted likewise. A percentage is null where the mean size is within the margin. Agreement between methods doesn't show that they're right.", "quantities": [{"quantity": "the free-energy barrier at 25 °C, in kJ/mol, as the largest rise from the separate reactants, their complex or an intermediate", "methods_and_checks": ["Each cluster is a free molecule, whose name gives the bond that breaks after a dash, or as atoms 1 and 2 of its SMILES, and one step's rate isn't a film's etch rate. The functionals' values are def2-TZVPD single points by PySCF 2.15.1, in SMD water unless another continuum is named, on B3LYP-D4's structures, which a learned potential proposed, and with B3LYP-D4's vibrations. Any CCSD(T) is Psi4 1.11's DLPNO, with MP2's correction to the basis limit and ωB97M-V's solvation. The separate reactants are the cluster alone, and the etchant with its waters, each at 1 mol/L but for water, which is pure. Every method's barrier is along the path whose top is the lowest found by ωB97M-V, though it may start from a minimum beside that path, and every method's highest free energy is on that same path, which needn't be the lowest by the other methods. These calculations missed their check against measurements. ωB97M-V's barriers are 13 kJ/mol (17%) off on average for molecules in water, and order 49 of 53 clearly different pairs rightly, but its differences are about as far off as the measured ones are large. Against films' etch rates it's 27 kJ/mol (30%) off for Si, Ge and their compounds, and 44 (54%) too low for metals' oxides. It orders only 24 of 35 clear pairs of films rightly, and wrongly makes nitride faster than silica in dilute HF, and Ge slower than Si in H₂O₂."], "members": [{"member": "As(OH)₂–OAs(OH)₂", "note": "Direct.", "ωB97M-V": 68.6, "PBE0-D3(BJ)": 65.9, "r²SCAN-D4": 54.1, "LC-ωPBE-D3(BJ)": 76.3, "ωB97M-V in C-PCM": 53.5}, {"member": "Sb(OH)₂–OSb(OH)₂", "note": "Associative.", "ωB97M-V": 44.3, "PBE0-D3(BJ)": 35.3, "r²SCAN-D4": 30.1, "LC-ωPBE-D3(BJ)": 42.3, "ωB97M-V in C-PCM": 33.6}], "agreement": {"margin": 4.0, "all methods": {"on_each_member's_sign": {"agree": 2, "disagree": 0}, "on_each_pair's_order": {"agree": 1, "disagree": 0}}, "PBE0-D3(BJ) against ωB97M-V": {"on_each_member's_sign": {"agree": 2, "disagree": 0}, "on_each_pair's_order": {"agree": 1, "disagree": 0}, "mean_difference": -5.85, "mean_absolute_difference_as_percent_of_the_mean_size": 10.4, "mean_absolute_difference_in_changes_between_members_as_percent_of_their_mean_size": 25.9}, "r²SCAN-D4 against ωB97M-V": {"on_each_member's_sign": {"agree": 2, "disagree": 0}, "on_each_pair's_order": {"agree": 1, "disagree": 0}, "mean_difference": -14.3, "mean_absolute_difference_as_percent_of_the_mean_size": 25.4, "mean_absolute_difference_in_changes_between_members_as_percent_of_their_mean_size": 1.2}, "LC-ωPBE-D3(BJ) against ωB97M-V": {"on_each_member's_sign": {"agree": 2, "disagree": 0}, "on_each_pair's_order": {"agree": 1, "disagree": 0}, "mean_difference": 2.85, "mean_absolute_difference_as_percent_of_the_mean_size": 8.6, "mean_absolute_difference_in_changes_between_members_as_percent_of_their_mean_size": 39.9}, "ωB97M-V in C-PCM against ωB97M-V": {"on_each_member's_sign": {"agree": 2, "disagree": 0}, "on_each_pair's_order": {"agree": 1, "disagree": 0}, "mean_difference": -12.9, "mean_absolute_difference_as_percent_of_the_mean_size": 22.9, "mean_absolute_difference_in_changes_between_members_as_percent_of_their_mean_size": 18.1}}}, {"quantity": "the path's highest free energy above the separate reactants at 25 °C, in kJ/mol", "methods_and_checks": ["Each cluster is a free molecule, whose name gives the bond that breaks after a dash, or as atoms 1 and 2 of its SMILES, and one step's rate isn't a film's etch rate. The functionals' values are def2-TZVPD single points by PySCF 2.15.1, in SMD water unless another continuum is named, on B3LYP-D4's structures, which a learned potential proposed, and with B3LYP-D4's vibrations. Any CCSD(T) is Psi4 1.11's DLPNO, with MP2's correction to the basis limit and ωB97M-V's solvation. The separate reactants are the cluster alone, and the etchant with its waters, each at 1 mol/L but for water, which is pure. Every method's barrier is along the path whose top is the lowest found by ωB97M-V, though it may start from a minimum beside that path, and every method's highest free energy is on that same path, which needn't be the lowest by the other methods. These calculations missed their check against measurements. ωB97M-V's barriers are 13 kJ/mol (17%) off on average for molecules in water, and order 49 of 53 clearly different pairs rightly, but its differences are about as far off as the measured ones are large. Against films' etch rates it's 27 kJ/mol (30%) off for Si, Ge and their compounds, and 44 (54%) too low for metals' oxides. It orders only 24 of 35 clear pairs of films rightly, and wrongly makes nitride faster than silica in dilute HF, and Ge slower than Si in H₂O₂."], "members": [{"member": "As(OH)₂–OAs(OH)₂", "ωB97M-V": 68.6, "PBE0-D3(BJ)": 65.9, "r²SCAN-D4": 51.6, "LC-ωPBE-D3(BJ)": 76.3, "ωB97M-V in C-PCM": 53.5}, {"member": "Sb(OH)₂–OSb(OH)₂", "ωB97M-V": 44.3, "PBE0-D3(BJ)": 35.3, "r²SCAN-D4": 30.1, "LC-ωPBE-D3(BJ)": 42.3, "ωB97M-V in C-PCM": 33.6}], "agreement": {"margin": 4.0, "all methods": {"on_each_member's_sign": {"agree": 2, "disagree": 0}, "on_each_pair's_order": {"agree": 1, "disagree": 0}}, "PBE0-D3(BJ) against ωB97M-V": {"on_each_member's_sign": {"agree": 2, "disagree": 0}, "on_each_pair's_order": {"agree": 1, "disagree": 0}, "mean_difference": -5.85, "mean_absolute_difference_as_percent_of_the_mean_size": 10.4, "mean_absolute_difference_in_changes_between_members_as_percent_of_their_mean_size": 25.9}, "r²SCAN-D4 against ωB97M-V": {"on_each_member's_sign": {"agree": 2, "disagree": 0}, "on_each_pair's_order": {"agree": 1, "disagree": 0}, "mean_difference": -15.6, "mean_absolute_difference_as_percent_of_the_mean_size": 27.6, "mean_absolute_difference_in_changes_between_members_as_percent_of_their_mean_size": 11.5}, "LC-ωPBE-D3(BJ) against ωB97M-V": {"on_each_member's_sign": {"agree": 2, "disagree": 0}, "on_each_pair's_order": {"agree": 1, "disagree": 0}, "mean_difference": 2.85, "mean_absolute_difference_as_percent_of_the_mean_size": 8.6, "mean_absolute_difference_in_changes_between_members_as_percent_of_their_mean_size": 39.9}, "ωB97M-V in C-PCM against ωB97M-V": {"on_each_member's_sign": {"agree": 2, "disagree": 0}, "on_each_pair's_order": {"agree": 1, "disagree": 0}, "mean_difference": -12.9, "mean_absolute_difference_as_percent_of_the_mean_size": 22.9, "mean_absolute_difference_in_changes_between_members_as_percent_of_their_mean_size": 18.1}}}]}